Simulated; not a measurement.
{"subject": "Segregation of B to the Σ11 (113)[1-10] symmetric tilt boundary of Ir (fcc)", "series": ["Guests at the Σ11 (113)[1-10] symmetric tilt boundary of Ir (fcc), in which the guest changes", "B at the grain boundaries of Ir (fcc), in which the boundary changes", "B at the Σ11 (113)[1-10] symmetric tilt boundary of fcc metals, in which the host changes"], "method": "Plane-wave PAW r²SCAN, at a cutoff of 570 eV, with no spin–orbit coupling, zero-point energy or entropy. The periodic cell has 154 sites and one guest for every 0.86 nm² of the boundary, 9.0 Å from its images. Its size is fixed, and its second boundary, whose atoms are held, is 12.9 Å away. The learned potential PET-MAD proposed forms at the boundary from 46 starts. r²SCAN relaxed 7 of those forms, mostly the likeliest to be lowest. The perfect crystal, in a cell of 108 sites, was searched likewise. The starts had the guest both on sites and in holes, and an atom that it replaces goes to the perfect crystal. A guest beside a vacancy wasn't tried, and a large one may lie lower there. Relaxations ran to 0.015 eV/Å, looser than the program's default, on 4 k-points with a Gaussian smearing of 0.25 eV. Each energy is a single point on 28 k-points, at a smearing of 0.15 eV, with a search for lower electronic states, extrapolated to no smearing. In those the program solves a few k-points and interpolates to the rest, which isn't its default, and the search's trials take a coarser mesh. The other cells' meshes are about as dense. The other methods are such single points on r²SCAN's lowest structures, scaled to their own volume of Ir: PBEsol (330 eV, lengths × 0.9959) and RPBE (330 eV, lengths × 1.011). Neighbours are an element's atoms up to 1.25 times as far as its nearest. A segregation energy is a form's energy less that of the guest's lowest form in the perfect crystal, so a negative one means that the boundary binds it. Whether the guest would dissolve or precipitate isn't tested.", "known_errors": "In our tests on 14 cases in metals, twice the area moved the lowest segregation energy by 0.04 eV on average (6% of the mean size, and at most 0.20 eV), and the change in the work of separation by 0.05 eV on average (5% of the mean size, and at most 0.39 eV). Harder searches on other potentials found a form over 0.05 eV lower, in the bulk or at the boundary, in none of 40 random cases, and on the faces in 1 of 40.", "lab_check": "This sort missed its lab check, of segregation energies in metals. Differences between guests' enthalpies in one metal were off by 0.43 eV, or 139% of their measured size. The median of three of our higher-energy boundaries stood for a polycrystal. Ours is the lowest site's energy at 0 K, while a measurement is made hot, and averages over many sites.", "clean_boundary": {"method": "r²SCAN", "crystal": "fcc", "sigma": 11, "disorientation_deg": 50.48, "energy_J_m2": 0.605, "excess_volume_A": 0.13, "work_of_separation_J_m2": 5.66, "roomiest_hole_radius_A": 2.08, "roomiest_hole_radius_in_the_bulk_A": 1.92, "repeat_in_coincidence_cells": 1, "found_by": "A search of 2,755 trials on interatomic potentials, ranked by the learned PET-MAD, varied the grains' slide, the boundary's number of atoms and its repeat, at the crystal's composition. r²SCAN relaxed the lowest candidates, and this is the lowest of those that ended soundly, or the simplest that ties with it."}, "in_the_perfect_crystal": [{"form": "interstitial", "r²SCAN": {"nearest_site_of_the_clean_cell_A": 1.92, "guest_to_neighbours_A": {"Ir": [2.05, 2.05, 2.05, 2.05, 2.05, 2.05]}, "guest_Voronoi_volume_A3": 8.6, "largest_move_of_the_host_A": 0.13, "guest_Bader_charge_e": 0.39}}, {"form": "in place of Ir", "r²SCAN": {"site_without_the_guest": {"neighbours": "12 Ir at a mean 2.72 Å", "Voronoi_volume_A3": 14.2}, "guest_off_that_site_A": 1.4, "guest_to_neighbours_A": {"Ir": [2.04, 2.04, 2.04, 2.04, 2.45]}, "guest_Voronoi_volume_A3": 12.5, "largest_move_of_the_host_A": 0.07, "guest_Bader_charge_e": 0.48, "above_the_lowest_eV": 0.61}}], "at_the_boundary": [{"form": "interstitial, on the plane", "such_places_per_nm2": 8.16, "r²SCAN": {"nearest_site_of_the_clean_cell_A": 2.06, "guest_to_neighbours_A": {"Ir": [2.12, 2.12, 2.15, 2.15, 2.15, 2.15, 2.64, 2.65]}, "guest_Voronoi_volume_A3": 9.3, "largest_move_of_the_host_A": 0.07, "guest_Bader_charge_e": 0.33, "segregation_energy_eV": -1.12}}, {"form": "off its site, 0.3 Å from the plane, with one Ir site left empty 1.8 Å away", "such_places_per_nm2": 16.32, "r²SCAN": {"site_without_the_guest": {"neighbours": "11 Ir at a mean 2.70 Å", "Voronoi_volume_A3": 14.6}, "guest_off_that_site_A": 1.75, "guest_to_neighbours_A": {"Ir": [2.05, 2.1, 2.1, 2.26, 2.31, 2.39]}, "guest_Voronoi_volume_A3": 12.1, "largest_move_of_the_host_A": 0.14, "guest_Bader_charge_e": 0.4, "segregation_energy_eV": -0.33}}, {"form": "interstitial, 1.8 Å from the plane", "such_places_per_nm2": 16.32, "r²SCAN": {"nearest_site_of_the_clean_cell_A": 1.89, "guest_to_neighbours_A": {"Ir": [2.04, 2.04, 2.05, 2.05, 2.07, 2.1]}, "guest_Voronoi_volume_A3": 8.7, "largest_move_of_the_host_A": 0.16, "guest_Bader_charge_e": 0.36, "segregation_energy_eV": -0.1}}, {"form": "interstitial, 4.1 Å from the plane", "such_places_per_nm2": 16.32, "r²SCAN": {"nearest_site_of_the_clean_cell_A": 1.91, "guest_to_neighbours_A": {"Ir": [2.05, 2.05, 2.05, 2.05, 2.07, 2.08]}, "guest_Voronoi_volume_A3": 8.7, "largest_move_of_the_host_A": 0.16, "guest_Bader_charge_e": 0.38, "segregation_energy_eV": -0.06}}, {"form": "off its site, on the plane, with one Ir site (the roomiest) left empty 1.8 Å away", "such_places_per_nm2": 8.16, "r²SCAN": {"site_without_the_guest": {"neighbours": "12 Ir at a mean 2.75 Å", "Voronoi_volume_A3": 15.0}, "guest_off_that_site_A": 1.83, "guest_to_neighbours_A": {"Ir": [2.06, 2.12, 2.12, 2.28, 2.29, 2.51, 2.53]}, "guest_Voronoi_volume_A3": 12.5, "largest_move_of_the_host_A": 0.06, "guest_Bader_charge_e": 0.37, "segregation_energy_eV": -0.03}}, {"form": "interstitial, 3.0 Å from the plane", "such_places_per_nm2": 16.32, "r²SCAN": {"nearest_site_of_the_clean_cell_A": 1.87, "guest_to_neighbours_A": {"Ir": [2.03, 2.05, 2.05, 2.05, 2.07, 2.07]}, "guest_Voronoi_volume_A3": 8.6, "largest_move_of_the_host_A": 0.16, "guest_Bader_charge_e": 0.38, "segregation_energy_eV": 0.08}}, {"form": "in place of Ir, 2.3 Å from the plane (the tightest site)", "such_places_per_nm2": 16.32, "r²SCAN": {"site_without_the_guest": {"neighbours": "12 Ir at a mean 2.71 Å", "Voronoi_volume_A3": 14.1}, "guest_off_that_site_A": 1.4, "guest_to_neighbours_A": {"Ir": [2.02, 2.02, 2.05, 2.06, 2.51]}, "guest_Voronoi_volume_A3": 12.5, "largest_move_of_the_host_A": 0.09, "guest_Bader_charge_e": 0.52, "segregation_energy_eV": 0.52}}], "lowest_form": {"segregation_energy_eV": {"r²SCAN": -1.12, "PBEsol": -1.25, "RPBE": -1.04}, "agreement": "The methods agree on the sign. In r²SCAN, PBEsol and RPBE the boundary binds the guest. They span 0.21 eV, or 17% of the largest."}, "cohesion": {"method": "The cell is parted at the weakest cut that was found for the clean boundary (others may be as weak) by 13 Å of vacuum, with a dipole correction, and relaxed. The change in the work of separation is the guest's energy on the faces less that in its lowest form at the boundary (Rice and Wang's measure), so a positive one strengthens it and a negative one embrittles it. This is ideal brittle parting, with no plasticity, and it matters only as far as the guest gathers there. r²SCAN relaxed 2 of the potential's forms on the faces.", "lab_check": "This sort passed its lab check, of the sign of a guest's effect on cohesion in metals. Most of those measurements are loose, and the size of the change is unchecked.", "with_the_guest_in_its_lowest_form_on_or_just_under_either_face": {"form": "added, 0.3 Å beyond the outermost plane of a face", "r²SCAN": {"guest_to_neighbours_A": {"Ir": [2.07, 2.07, 2.11, 2.11]}, "largest_move_of_the_host_A": 0.09, "guest_Bader_charge_e": 0.28, "change_in_work_function_eV": 0.01, "segregation_energy_eV": -2.08}, "change_in_work_of_separation_eV_per_guest": {"r²SCAN": -0.96, "PBEsol": -0.84, "RPBE": -0.74}, "at_this_coverage": {"r²SCAN": {"J_m2": -0.18, "percent_of_the_clean_work": -3.2}}, "agreement": "The methods agree on the sign. In r²SCAN, PBEsol and RPBE it lowers the work of separation of the boundary. They span 0.22 eV, or 23% of the largest."}, "with_the_guest_left_where_that_cut_finds_it": "the same form"}, "structure": {"about": "The lowest form at the boundary, relaxed in r²SCAN, in Å, from the guest outwards. The boundary is normal to z.", "cell": [[9.516, -4.509, 0.0], [0.0, 9.017, 0.0], [0.0, 0.0, 25.764]], "atoms": "B 0.00 0.00 0.00; Ir -1.40 1.60 0.00; Ir 1.40 1.60 0.00; Ir 1.39 -0.97 -1.31; Ir -1.39 -0.98 1.31; Ir -1.40 -0.97 -1.31; Ir 1.40 -0.97 1.31; Ir 0.00 1.13 2.39; Ir 0.00 1.13 -2.40; Ir 0.00 -3.01 0.00; Ir 2.74 1.12 2.37; Ir -2.74 1.12 2.37; Ir 2.73 1.12 -2.37; Ir -2.74 1.12 -2.37; Ir 0.00 3.60 1.30; Ir 0.00 3.60 -1.30; Ir 0.00 -1.36 3.59; Ir 0.00 -1.35 -3.59; Ir -2.73 -2.97 0.00; Ir 2.73 -2.97 0.00; Ir -4.07 1.55 0.00; Ir 4.07 1.55 0.00; Ir 1.36 -3.40 -2.37; Ir 1.36 -3.41 2.36; Ir -1.37 -3.40 -2.37; Ir -1.36 -3.41 2.36; Ir -4.08 -0.93 1.29; Ir 4.07 -0.92 -1.30; Ir 4.08 -0.93 1.29; Ir -4.08 -0.92 -1.30; Ir -2.72 3.59 1.30; Ir -2.73 3.59 -1.30; Ir -2.73 -1.34 3.58; Ir 2.73 -1.35 3.58; Ir -2.73 -1.34 -3.59; Ir 2.73 -1.34 -3.59; Ir 1.36 0.71 4.70; Ir -1.36 0.71 4.70; Ir -1.36 0.71 -4.71; Ir 1.36 0.71 -4.71; Ir -1.36 3.16 3.56; Ir 1.36 3.16 3.56; Ir 1.36 3.16 -3.57; Ir -1.36 3.16 -3.57; Ir 4.08 -3.39 -2.35; Ir 4.08 -3.39 2.35; Ir 0.00 -3.80 4.71; Ir 0.00 -3.80 -4.71; Ir 2.72 -5.43 -1.30; Ir 2.73 -5.43 1.30; Ir 4.08 0.71 4.70; Ir -4.08 0.71 4.70; Ir 4.08 0.71 -4.71; Ir -4.08 3.16 3.56; Ir -4.08 0.71 -4.71; Ir -4.08 3.16 -3.57; Ir -1.36 -1.76 5.87; Ir 1.36 -1.76 5.88; Ir 1.36 -1.75 -5.88; Ir -1.36 -1.75 -5.88; Ir 0.00 2.75 5.87; Ir 0.00 2.76 -5.88; Ir 2.72 -3.80 4.70; Ir 2.72 -3.80 -4.71; Ir 0.00 0.30 7.02; Ir 2.72 2.76 5.87; Ir -2.72 2.76 5.87; Ir 0.00 0.30 -7.03; Ir 2.72 2.76 -5.88; Ir -2.72 2.76 -5.88; Ir -4.08 5.62 2.35; Ir -4.08 5.63 -2.35; Ir 4.08 -1.75 5.88; Ir -4.08 -1.76 5.88; Ir 4.08 -1.75 -5.89; Ir -4.09 -1.75 -5.89; Ir -2.72 5.22 4.70; Ir -2.72 0.30 7.02; Ir 2.72 0.30 7.02; Ir -2.72 5.22 -4.71; Ir -2.72 0.30 -7.03; Ir 2.72 0.30 -7.03; Ir 4.08 -5.86 3.56; Ir 4.08 -5.85 -3.57; Ir 1.36 -4.21 7.02; Ir 1.36 -4.21 -7.03; Ir 0.00 -2.17 8.19; Ir 0.00 -2.17 -8.20; Ir -1.36 4.80 7.02; Ir -1.36 4.81 -7.03; Ir -1.36 2.34 8.19; Ir 1.36 2.34 8.19; Ir 1.36 2.34 -8.19; Ir -1.36 2.34 -8.19; Ir -2.72 -2.17 8.19; Ir 2.72 -2.17 8.19; Ir 2.72 -2.17 -8.20; Ir -2.72 -2.17 -8.20; Ir 4.08 -4.21 7.02; Ir 4.08 -4.21 -7.03; Ir -1.36 -0.11 9.33; Ir 1.36 -0.11 9.33; Ir 1.36 -0.11 -9.33; Ir -1.36 -0.11 -9.33; Ir -4.08 4.80 7.02; Ir -4.08 4.81 -7.03; Ir -4.08 2.34 8.19; Ir 4.08 2.34 8.19; Ir 4.08 2.34 -8.20; Ir -4.08 2.34 -8.20; Ir -4.08 -0.11 9.33; Ir 4.08 -0.11 9.33; Ir 4.08 -0.11 -9.33; Ir -4.08 -0.11 -9.33; Ir 0.00 4.40 9.33; Ir 0.00 4.40 -9.33; Ir -2.72 4.40 9.33; Ir -2.72 4.40 -9.33; Ir 0.00 1.94 10.54; Ir 0.00 1.94 -10.54; Ir 2.72 -4.62 9.33; Ir 2.72 -4.62 -9.33; Ir 1.36 -2.57 10.54; Ir -1.36 -2.57 10.54; Ir -1.36 -2.57 -10.54; Ir 1.36 -2.57 -10.54; Ir -2.72 1.94 10.54; Ir 2.72 1.94 10.54; Ir -2.72 1.94 -10.54; Ir 2.72 1.94 -10.54; Ir -4.08 -2.57 10.54; Ir 4.08 -2.57 10.54; Ir -4.08 -2.57 -10.55; Ir 4.08 -2.57 -10.55; Ir 0.00 -0.53 11.59; Ir 0.00 -0.53 -11.59; Ir 2.72 -0.53 11.59; Ir -2.72 -0.53 11.59; Ir 2.72 -0.53 -11.59; Ir -2.72 -0.53 -11.59; Ir -1.36 3.98 11.59; Ir -1.36 3.98 -11.59; Ir 1.36 -5.04 11.59; Ir 1.36 -5.04 -11.59; Ir -4.08 3.98 11.59; Ir -4.08 3.98 -11.59; Ir 1.36 1.50 12.88; Ir -1.36 1.50 12.88; Ir 0.00 -3.01 12.88; Ir 4.08 -5.04 11.59; Ir 4.08 -5.04 -11.59; Ir 2.72 -3.01 12.88; Ir -2.72 -3.01 12.88; Ir 4.08 1.50 12.88; Ir -4.08 1.50 12.88"}, "run_times": ["relaxations with the learned potential PET-MAD, which propose the guest's sites, 3 runs (108 to 154 atoms): 107 to 314 s each on 16 vCPUs (AMD EPYC).", "r²SCAN relaxation, 3 runs (108 to 109 atoms): 135 to 345 s each on 8 vCPUs (AMD EPYC).", "r²SCAN single point, with a search for lower electronic states, in the DFT code, 10 runs (108 to 155 atoms): 302 to 1,929 s each on 16 vCPUs (AMD EPYC, Intel Xeon).", "PBEsol stresses of the perfect crystal, for its lattice, in the DFT code (1 atoms): 5 s on 16 vCPUs (AMD EPYC).", "PBEsol single point, with a search for lower electronic states, in the DFT code, 2 runs (108 to 109 atoms): 139 to 196 s each on 8 vCPUs (AMD EPYC).", "RPBE stresses of the perfect crystal, for its lattice, in the DFT code (1 atoms): 5 s on 16 vCPUs (AMD EPYC).", "RPBE single point, with a search for lower electronic states, in the DFT code, 2 runs (108 to 109 atoms): 145 to 190 s each on 8 vCPUs (AMD EPYC).", "r²SCAN relaxation, 6 runs (154 to 155 atoms): 14 to 25 s each on one H100.", "r²SCAN relaxation, 6 runs (154 to 155 atoms): 12 to 18 s each on one H200.", "r²SCAN relaxation (154 atoms): 198 s on 16 vCPUs (AMD EPYC).", "r²SCAN single point, with a search for lower electronic states, in the DFT code (154 atoms): 69 s on one H100.", "PBEsol single point, with a search for lower electronic states, in the DFT code, 3 runs (154 to 155 atoms): 24 to 40 s each on one H200.", "PBEsol single point, with a search for lower electronic states, in the DFT code (154 atoms): 652 s on 16 vCPUs (AMD EPYC).", "RPBE single point, with a search for lower electronic states, in the DFT code (155 atoms): 26 s on one H100.", "RPBE single point, with a search for lower electronic states, in the DFT code (154 atoms): 777 s on 16 vCPUs (AMD EPYC).", "r²SCAN single point, with a search for lower electronic states, in the DFT code, 2 runs (154 to 155 atoms): 114 to 119 s each on one H200.", "RPBE single point, with a search for lower electronic states, in the DFT code, 2 runs (154 to 155 atoms): 32 to 35 s each on one H200."]}